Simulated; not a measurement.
{"material": "Fm-3m CsH(110) on Pnma SnSe(100)", "family": "junctions of semiconductors and insulators", "design": {"substrate": "SnSe", "film": "CsH", "fit": 1}, "method": "One abrupt interface between two stoichiometric slabs in vacuum, at 0 K, with the film strained to the substrate. Indices are on the axes of each space group's standard setting. Each crystal was relaxed beforehand in r²SCAN+rVV10 in VASP. The learned potential PET-MAD ranked its faces and endings, and with D3 chose the arrangement, and but for magnetic metals and some other magnets set the film's thinning and inner displacements and each slab's far face, which DFT holds as they are. r²SCAN+rVV10 in our DFT code (PAW, 480 eV, dipole correction) relaxed up to 6 Å on each side of the interface, and the same atoms of each slab alone, for up to three pairs of endings. The values are those of the pair with the highest work of separation less the cost of its two cuts, which is the potential's less what the bare slabs gain in DFT. Band edges are those of the unstrained bulk crystals in HSE06, plus any spin–orbit shift from r²SCAN in VASP, lined up by the atoms' potentials in each slab's middle, and followed to the interface along any field there.", "check_against_measurements": {"summary": "The valence offsets were compared with published measurements on 103 pairs, whatever face was measured, and the conduction offsets on 40, many of them derived from measured gaps. They were 0.91 and 0.93 eV off (root mean square). Half of the valence offsets were within 0.38 eV, but 19 missed by over 1 eV, and the worst by 3.9 eV. Sorted afterwards, those with a face that is said to be made neutral by a partly filled plane, or with a warning of a field, did no better than predicting no change, and those with a gap of over 6 eV were about 1.2 eV off. The work and the dipole are unchecked. About a fifth of the library was added after this comparison: most of its magnets, ordered alloys and semimetals, every crystal of over 24 atoms, and those with Pr, Nd or a noble gas.", "properties": {"valence offset": {"bar": "missed, with a mean error in a change of 0.92 eV, against a bar of 0.35 and 1.76 for predicting no change", "least_change_taken_as_resolved": "0.95 eV"}, "conduction offset": {"bar": "missed, with a mean error in a change of 0.70 eV, against a bar of 0.35 and 1.42 for predicting no change", "least_change_taken_as_resolved": "0.95 eV"}}}, "known_limit": "Our DFT code often warns that a k-mesh, which is shifted off Γ, lacks the crystal's symmetry. For 107 bulk crystals with that warning, the HSE06 gaps were within 0.1 eV of VASP's. Its effect on the slabs is untested.", "warnings": ["Nothing tests how far the two crystals would react in time, or whether this interface could be grown. Other faces, endings or oxygen contents can give very different values."], "substrate": {"formula": "SnSe", "space_group": "Pnma", "lattice_lengths_A": [11.486, 4.112, 4.608], "face": "(100)", "cells_in_the_ending": 1, "outer_planes_before_relaxing": "Sn, Se at 0.3 Å, Se at 2.7 Å", "on_the_relaxed_bare_face": "each element's outermost atom lies at a depth of 0.0 Å for Sn and 0.3 Å for Se", "hse06_gap_eV": 0.98, "r2scan_rvv10_gap_without_spin_orbit_coupling_eV": 0.84, "spin_orbit_coupling_included": true, "bare_ionisation_energy_eV": 4.73, "bare_electron_affinity_eV": 3.75}, "film": {"formula": "CsH", "space_group": "Fm-3m", "lattice_lengths_A": [6.315, 6.315, 6.315], "face": "(110)", "cells_in_the_ending": 1, "outer_planes_before_relaxing": "CsH, CsH at 2.2 Å", "on_the_relaxed_bare_face": "each element's outermost atom lies at a depth of 0.0 Å for Cs and 0.2 Å for H", "note": "The lattice lengths are the unstrained crystal's, and the bare levels the strained film's.", "hse06_gap_eV": 3.22, "r2scan_rvv10_gap_without_spin_orbit_coupling_eV": 2.56, "spin_orbit_coupling_included": true, "bare_ionisation_energy_eV": 3.65, "bare_electron_affinity_eV": 0.43}, "fit": "2 cells of CsH(110) on 3 of SnSe(100), with [1-10] along [001], in 56.8 Å² and 84 atoms; the film is strained by +3.2% and −2.3% in the plane and −1.4% along its normal", "values": {"valence_offset_eV": -0.97, "conduction_offset_eV": 1.27, "work_of_separation_J_per_m2": 0.44, "shortest_distance_across_A": 1.94, "interface_dipole_eV": -2.05, "alignment": "straddling (type I), with the lower conduction edge in SnSe and the higher valence edge in SnSe"}, "standard_errors": {}, "definitions": {"valence_offset_eV": "The film's valence edge less the substrate's.", "conduction_offset_eV": "The film's conduction edge less the substrate's.", "work_of_separation_J_per_m2": "The energy to part the interface into two relaxed slabs, with the film still strained.", "shortest_distance_across_A": "The shortest distance between an atom of the substrate and one of the film.", "interface_dipole_eV": "How far joining raises the film's levels against the substrate's, from where a common vacuum level puts them."}, "search": ["the learned potential PET-MAD, with D3's dispersion, relaxed 32 placings, and has a work of separation of 0.48 J/m² for this one", "SnSe ends, before relaxing and in one cell of its face, in Sn, Se at 0.3 Å, Se at 2.7 Å", "CsH ends, before relaxing and in one cell of its face, in CsH, CsH at 2.2 Å"], "other_endings": [], "bonding": "shortest distance across 1.94 Å (H–Sn, the film's atom first); contacts within 1.17 times their covalent radii and 0.7 Å of both atoms' shortest: H–Sn 1.8 per nm² at 1.94 Å, Cs–Se 3.5 per nm² at 3.55–3.56 Å, Cs–Sn 7.0 per nm² at 3.88–3.96 Å", "structure": {"cell_A": [[0.0, 4.608, 0.0], [-12.337, 0.0, 0.0], [0.0, 0.0, 56.0]], "symbols": "Sn Se Se Sn Sn Se Se Sn Sn Se Se Sn Sn Se Se Sn Sn Se Se Sn Sn Se Se Sn Sn Se Se Sn Sn Se Se Sn Sn Se Se Sn Sn Se Se Sn Sn Se Se Sn Sn Se Se Sn Cs H Cs H Cs H Cs H Cs H Cs H Cs H Cs H Cs H Cs H Cs H Cs H Cs H Cs H Cs H Cs H Cs H Cs H", "substrate_atoms": 48, "positions_from_the_learned_potential_A": [[-5.16, 4.13, 7.58], [-7.21, 2.27, 7.89], [-5.16, 4.58, 10.29], [-7.21, 1.81, 10.59], [-5.14, 2.87, 13.35], [-7.2, 0.09, 13.68], [-5.14, 2.39, 16.07], [-7.2, 0.56, 16.41], [-5.14, 4.04, 19.09], [-7.2, 2.22, 19.43], [-5.14, 4.52, 21.81], [-7.2, 1.74, 22.15], [-5.12, 2.84, 24.88], [-7.19, 0.07, 25.16], [-5.12, 2.38, 27.62], [-7.21, 0.53, 27.77], [-1.04, 4.13, 7.58], [-3.1, 2.27, 7.89], [-1.05, 4.58, 10.29], [-3.1, 1.81, 10.59], [-1.03, 2.87, 13.35], [-3.08, 0.09, 13.68], [-1.03, 2.39, 16.07], [-3.08, 0.56, 16.41], [-1.03, 4.04, 19.09], [-3.08, 2.22, 19.43], [-1.03, 4.52, 21.81], [-3.08, 1.74, 22.15], [-0.87, 2.91, 24.84], [-3.06, 0.08, 25.15], [-1.03, 2.44, 27.62], [-3.04, 0.53, 27.76], [-9.27, 4.13, 7.58], [-11.32, 2.27, 7.89], [-9.27, 4.58, 10.29], [-11.33, 1.81, 10.59], [-9.25, 2.87, 13.35], [-11.31, 0.09, 13.68], [-9.25, 2.39, 16.07], [-11.31, 0.56, 16.41], [-9.25, 4.04, 19.09], [-11.31, 2.22, 19.43], [-9.25, 4.52, 21.81], [-11.31, 1.74, 22.15], [-9.37, 2.9, 24.83], [-11.29, 0.12, 25.25], [-9.21, 2.44, 27.62], [-11.28, 0.96, 28.6], [-2.01, 2.62, 48.42], [-11.27, 2.64, 48.19], [-11.25, 0.33, 46.21], [-2.01, 0.31, 46.36], [-2.01, 2.62, 44.01], [-11.26, 2.62, 44.01], [-11.26, 0.32, 41.81], [-2.01, 0.32, 41.81], [-2.01, 2.62, 39.61], [-11.26, 2.62, 39.61], [-11.26, 0.32, 37.41], [-2.01, 0.32, 37.41], [-2.05, 2.63, 35.16], [-11.3, 2.5, 34.95], [-11.3, 0.15, 32.66], [-1.99, 0.4, 32.96], [-2.45, 2.79, 30.85], [-11.29, 2.1, 30.2], [-8.18, 2.62, 48.42], [-5.1, 2.64, 48.19], [-5.08, 0.33, 46.21], [-8.18, 0.31, 46.36], [-8.18, 2.62, 44.01], [-5.09, 2.62, 44.01], [-5.09, 0.32, 41.81], [-8.18, 0.32, 41.81], [-8.18, 2.62, 39.61], [-5.09, 2.62, 39.61], [-5.09, 0.32, 37.41], [-8.18, 0.32, 37.41], [-8.19, 2.64, 35.16], [-5.13, 2.62, 35.5], [-5.14, 0.33, 33.38], [-8.3, 0.39, 32.97], [-7.85, 2.79, 30.86], [-5.15, 2.62, 31.7]], "relaxed_positions_A": [[-5.16, 4.13, 7.58], [-7.21, 2.27, 7.89], [-5.16, 4.58, 10.29], [-7.21, 1.81, 10.59], [-5.14, 2.87, 13.35], [-7.2, 0.09, 13.68], [-5.14, 2.39, 16.07], [-7.2, 0.56, 16.41], [-5.14, 4.04, 19.09], [-7.2, 2.22, 19.43], [-5.14, 4.52, 21.81], [-7.2, 1.74, 22.15], [-5.13, 2.83, 24.88], [-7.2, 0.06, 25.16], [-5.13, 2.39, 27.6], [-7.21, 0.54, 27.78], [-1.04, 4.13, 7.58], [-3.1, 2.27, 7.89], [-1.05, 4.58, 10.29], [-3.1, 1.81, 10.59], [-1.03, 2.87, 13.35], [-3.08, 0.09, 13.68], [-1.03, 2.39, 16.07], [-3.08, 0.56, 16.41], [-1.03, 4.04, 19.09], [-3.08, 2.22, 19.43], [-1.03, 4.52, 21.81], [-3.08, 1.74, 22.15], [-0.88, 2.9, 24.85], [-3.06, 0.06, 25.16], [-1.04, 2.46, 27.61], [-3.04, 0.54, 27.77], [-9.27, 4.13, 7.58], [-11.32, 2.27, 7.89], [-9.27, 4.58, 10.29], [-11.33, 1.81, 10.59], [-9.25, 2.87, 13.35], [-11.31, 0.09, 13.68], [-9.25, 2.39, 16.07], [-11.31, 0.56, 16.41], [-9.25, 4.04, 19.09], [-11.31, 2.22, 19.43], [-9.25, 4.52, 21.81], [-11.31, 1.74, 22.15], [-9.38, 2.9, 24.84], [-11.3, 0.13, 25.22], [-9.21, 2.46, 27.6], [-11.29, 0.97, 28.57], [-2.03, 2.63, 48.41], [-11.29, 2.65, 48.19], [-11.27, 0.33, 46.21], [-2.03, 0.32, 46.36], [-2.03, 2.63, 44.01], [-11.28, 2.63, 44.01], [-11.28, 0.32, 41.8], [-2.03, 0.32, 41.8], [-2.03, 2.63, 39.6], [-11.28, 2.63, 39.6], [-11.28, 0.32, 37.4], [-2.03, 0.32, 37.4], [-2.06, 2.64, 35.19], [-11.29, 2.52, 34.94], [-11.3, 0.15, 32.73], [-1.99, 0.4, 32.95], [-2.42, 2.78, 30.88], [-11.29, 2.1, 30.15], [-8.2, 2.63, 48.41], [-5.12, 2.65, 48.19], [-5.1, 0.33, 46.21], [-8.2, 0.32, 46.36], [-8.2, 2.63, 44.01], [-5.11, 2.63, 44.01], [-5.11, 0.32, 41.8], [-8.2, 0.32, 41.8], [-8.2, 2.63, 39.6], [-5.11, 2.63, 39.6], [-5.11, 0.32, 37.4], [-8.2, 0.32, 37.4], [-8.19, 2.64, 35.19], [-5.12, 2.63, 35.44], [-5.14, 0.33, 33.36], [-8.29, 0.4, 32.95], [-7.88, 2.78, 30.88], [-5.15, 2.62, 31.6]], "largest_force_eV_per_A": 0.06}, "run_times": ["structure search with the learned potential PET-MAD and D3 (84 atoms): 140 s on 16 vCPUs (AMD EPYC).", "r²SCAN+rVV10 potentials and edges of a bulk crystal in our DFT code, 2 runs (2 to 8 atoms): 3 to 18 s each on 16 vCPUs (AMD EPYC).", "HSE06 band edges of a bulk crystal in our DFT code, 2 runs (2 to 8 atoms): 4 to 15 s each on 16 vCPUs (AMD EPYC).", "r²SCAN+rVV10 relaxation of a slab in our DFT code, 3 runs (36 to 84 atoms): 31 to 141 s each on 16 vCPUs (AMD EPYC, Intel Xeon).", "r²SCAN+rVV10 single point of a slab in our DFT code, 3 runs (36 to 84 atoms): 33 to 166 s each on 16 vCPUs (Intel Xeon)."]}